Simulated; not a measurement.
{"formula": "Mg4P2O", "space_group": "I4/mmm", "property": "orbital make-up of the electronic states", "method": {"name": "r²SCAN, with Löwdin's projections of the states", "program": "our DFT code", "known_error": "In our tests on 61 crystals, our DFT code and VASP agreed within 0.05 eV on a centre and 1 point on a share nine times in ten, but another choice of orbitals often changes a share by 10 to 60% of itself, and typically moves a centre by 0.1 eV, or by 0.3 for an early metal's d and 0.7 for a metal's p."}, "notes": ["Our DFT code projects the states on free atoms' orbitals, made orthogonal by Löwdin's method, and our own script averages over energy, so counts and shares are approximate.", "A shell's centre is the mean energy of the middle 80% of its filled states, over all its element's atoms, and its marks are the means around their 10% and 90% points. Its count includes its share of the bonds, so a formally empty shell has one too.", "What a shell has below the lowest energy that is counted, as in the 2s bands of N, O and F, is left out, so its count can be short.", "Energies are from the valence-band top, and states are counted down to −12 eV. A shell may have gaps between its marks, so its centre is a mean and needn't be a level. Weight in a distant band can pull a mark far out, and the centre too.", "The shares of the highest filled and the lowest empty state are means over any states that are degenerate with them. Those within 0.3 eV can differ, since a flatter band nearby can outweigh that state.", "The remaining notes are on the crystal's structure and ground state.", "The gap in r²SCAN is typically 20 to 30% too narrow, by our tests."], "caution": "Some of these results are doubtful; see the notes after them.", "values": {"filled_shells": {"P 3p": {"electrons_per_atom": 5.0, "centre_eV": -1.87, "lower_mark_eV": -4.2, "upper_mark_eV": -0.5}, "O 2p": {"electrons_per_atom": 5.5, "centre_eV": -5.12, "lower_mark_eV": -5.9, "upper_mark_eV": -2.4}}, "shares_within_0.3_eV_of_the_valence_band_top_percent": {"P 3p": 93, "O 2p": 2, "the rest": 5}, "shares_within_0.3_eV_of_the_conduction_band_bottom_percent": {"P 3p": 6, "the rest": 93}, "shares_of_the_highest_filled_state_percent": {"P 3p": 87, "O 2p": 7, "the rest": 6}, "shares_of_the_lowest_empty_state_percent": {"P 3p": 4, "the rest": 96}}, "structure": {"cell": {"a": 4.018, "c": 13.427}, "sites": [["Mg", "4c", 0, 0.5, 0], ["Mg", "4e", 0, 0, 0.171], ["P", "4e", 0, 0, 0.3614], ["O", "2a", 0, 0, 0]], "relaxed_in": "r²SCAN", "starting_structure": "a guess, made by putting other elements into another crystal's structure, and relaxing or resizing it with learned potentials"}, "ground_state": {"method": "r²SCAN", "program": "our DFT code", "energy_above_hull_meV_per_atom": 94, "magnetic_order": "none"}, "notes_on_the_results": {"notes": ["The rest of the states lies in shells that aren't named, such as most elements' outer s, or in no orbital, as between the atoms. At the conduction-band bottom it is so large that the named shells are a poor description. Most metals' empty p shells aren't projected on, so their neighbours' counts and shares take in part of that weight."]}, "run_times": {"this_property": ["Our DFT code, r²SCAN single point with density of states (7 atoms, 7×7×7 k-mesh, 15×15×15 k-mesh for the density of states): 8 s on 16 vCPUs (AMD EPYC)."]}}